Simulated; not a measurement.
{"series": "The (001) films of MoSi2 (C11b) with both faces ending in Si that, as cut, lies 1.29 Å above the next layer, of Mo", "what_changes": "the thickness", "about": "These values are gathered from the members' own records, and the series may have further members that aren't given here. A pair of members is compared in the methods that have both. The methods disagree on it if two put it in opposite orders, each by more than any stated margin, and it's otherwise too close to tell if one is within that margin. Signs are counted likewise. A percentage is null where the mean size is within the margin. Agreement between methods doesn't show that they're right.", "quantities": [{"quantity": "the ballistic conductance per area along [010], in 1/(fΩ m²)", "methods_and_checks": ["Plane-wave DFT in VASP, for perfect, free-standing cuts through the crystal, relaxed in r²SCAN in their shortest repeat, and scaled to each other method's lattice. PBEsol+SOC has spin–orbit coupling. Sizes are nominal. The ballistic conductance counts the open channels at 300 K, and isn't a resistivity. It hasn't been checked against measurements."], "members": [{"member": "0.39 nm, of MoSi2", "note": "The density hadn't fully settled in the relaxation's last step, so the structure and the moments that are listed with it are less sure. It has moments in r²SCAN, unlike the bulk in these runs. r²SCAN tends to overestimate a metal's moments, so they may be too large or spurious. The methods differ by over half on the largest moment, which is part of their spread. PBEsol's state has some spin, which PBEsol+SOC leaves out, so their difference needn't have the size, or even the sign, of spin–orbit coupling's own effect.", "r²SCAN": 1.03, "PBEsol": 1.67, "RPBE": 1.58, "PBEsol+SOC": 1.59}, {"member": "0.78 nm, of Mo2Si4", "note": "In r²SCAN, PBEsol, RPBE and PBEsol+SOC the conductance changes by over half within 0.1 eV of the chemical potential, so a small error in the levels would move it much.", "r²SCAN": 0.318, "PBEsol": 0.416, "RPBE": 0.34, "PBEsol+SOC": 0.377}, {"member": "1.17 nm, of Mo3Si6", "r²SCAN": 0.224, "PBEsol": 0.253, "RPBE": 0.238, "PBEsol+SOC": 0.245}, {"member": "1.95 nm, of Mo5Si10", "r²SCAN": 0.195, "PBEsol": 0.215, "RPBE": 0.2, "PBEsol+SOC": 0.212}, {"member": "3.13 nm, of Mo8Si16", "r²SCAN": 0.167, "PBEsol": 0.183, "RPBE": 0.171, "PBEsol+SOC": 0.182}], "agreement": {"margin": 0.003, "all methods": {"on_each_member's_sign": {"agree": 5, "disagree": 0}, "on_each_pair's_order": {"agree": 10, "disagree": 0}}, "PBEsol against r²SCAN": {"on_each_member's_sign": {"agree": 5, "disagree": 0}, "on_each_pair's_order": {"agree": 10, "disagree": 0}, "mean_difference": 0.161, "mean_absolute_difference_as_percent_of_the_mean_size": 41.5, "mean_absolute_difference_in_changes_between_members_as_percent_of_their_mean_size": 71.7}, "RPBE against r²SCAN": {"on_each_member's_sign": {"agree": 5, "disagree": 0}, "on_each_pair's_order": {"agree": 10, "disagree": 0}, "mean_difference": 0.119, "mean_absolute_difference_as_percent_of_the_mean_size": 30.8, "mean_absolute_difference_in_changes_between_members_as_percent_of_their_mean_size": 60.0}, "PBEsol+SOC against r²SCAN": {"on_each_member's_sign": {"agree": 5, "disagree": 0}, "on_each_pair's_order": {"agree": 10, "disagree": 0}, "mean_difference": 0.134, "mean_absolute_difference_as_percent_of_the_mean_size": 34.7, "mean_absolute_difference_in_changes_between_members_as_percent_of_their_mean_size": 61.2}}}, {"quantity": "the ballistic conductance per area along [110], in 1/(fΩ m²)", "methods_and_checks": ["Plane-wave DFT in VASP, for perfect, free-standing cuts through the crystal, relaxed in r²SCAN in their shortest repeat, and scaled to each other method's lattice. PBEsol+SOC has spin–orbit coupling. Sizes are nominal. The ballistic conductance counts the open channels at 300 K, and isn't a resistivity. It hasn't been checked against measurements."], "members": [{"member": "0.39 nm, of MoSi2", "note": "The density hadn't fully settled in the relaxation's last step, so the structure and the moments that are listed with it are less sure. It has moments in r²SCAN, unlike the bulk in these runs. r²SCAN tends to overestimate a metal's moments, so they may be too large or spurious. The methods differ by over half on the largest moment, which is part of their spread. PBEsol's state has some spin, which PBEsol+SOC leaves out, so their difference needn't have the size, or even the sign, of spin–orbit coupling's own effect.", "r²SCAN": 1.03, "PBEsol": 1.54, "RPBE": 1.47, "PBEsol+SOC": 1.45}, {"member": "0.78 nm, of Mo2Si4", "note": "In r²SCAN, PBEsol, RPBE and PBEsol+SOC the conductance changes by over half within 0.1 eV of the chemical potential, so a small error in the levels would move it much.", "r²SCAN": 0.324, "PBEsol": 0.412, "RPBE": 0.345, "PBEsol+SOC": 0.374}, {"member": "1.17 nm, of Mo3Si6", "r²SCAN": 0.228, "PBEsol": 0.26, "RPBE": 0.246, "PBEsol+SOC": 0.252}, {"member": "1.95 nm, of Mo5Si10", "r²SCAN": 0.198, "PBEsol": 0.223, "RPBE": 0.205, "PBEsol+SOC": 0.219}, {"member": "3.13 nm, of Mo8Si16", "r²SCAN": 0.172, "PBEsol": 0.19, "RPBE": 0.177, "PBEsol+SOC": 0.189}], "agreement": {"margin": 0.003, "all methods": {"on_each_member's_sign": {"agree": 5, "disagree": 0}, "on_each_pair's_order": {"agree": 10, "disagree": 0}}, "PBEsol against r²SCAN": {"on_each_member's_sign": {"agree": 5, "disagree": 0}, "on_each_pair's_order": {"agree": 10, "disagree": 0}, "mean_difference": 0.135, "mean_absolute_difference_as_percent_of_the_mean_size": 34.5, "mean_absolute_difference_in_changes_between_members_as_percent_of_their_mean_size": 56.8}, "RPBE against r²SCAN": {"on_each_member's_sign": {"agree": 5, "disagree": 0}, "on_each_pair's_order": {"agree": 10, "disagree": 0}, "mean_difference": 0.0982, "mean_absolute_difference_as_percent_of_the_mean_size": 25.2, "mean_absolute_difference_in_changes_between_members_as_percent_of_their_mean_size": 48.0}, "PBEsol+SOC against r²SCAN": {"on_each_member's_sign": {"agree": 5, "disagree": 0}, "on_each_pair's_order": {"agree": 10, "disagree": 0}, "mean_difference": 0.106, "mean_absolute_difference_as_percent_of_the_mean_size": 27.3, "mean_absolute_difference_in_changes_between_members_as_percent_of_their_mean_size": 45.3}}}, {"quantity": "the excess energy over the bulk and any surplus element, for the nominal surface, as a mean of both faces, in J/m²", "methods_and_checks": ["Plane-wave DFT in VASP, for perfect, free-standing cuts through the crystal, relaxed in r²SCAN in their shortest repeat, and scaled to each other method's lattice. PBEsol+SOC has spin–orbit coupling. Sizes are nominal. The ballistic conductance counts the open channels at 300 K, and isn't a resistivity. It hasn't been checked against measurements."], "members": [{"member": "0.39 nm, of MoSi2", "note": "The density hadn't fully settled in the relaxation's last step, so the structure and the moments that are listed with it are less sure. It has moments in r²SCAN, unlike the bulk in these runs. r²SCAN tends to overestimate a metal's moments, so they may be too large or spurious. The methods differ by over half on the largest moment, which is part of their spread. PBEsol's state has some spin, which PBEsol+SOC leaves out, so their difference needn't have the size, or even the sign, of spin–orbit coupling's own effect.", "r²SCAN": 2.44, "PBEsol": 2.59, "RPBE": 2.15}, {"member": "0.78 nm, of Mo2Si4", "note": "In r²SCAN, PBEsol, RPBE and PBEsol+SOC the conductance changes by over half within 0.1 eV of the chemical potential, so a small error in the levels would move it much.", "r²SCAN": 2.41, "PBEsol": 2.58, "RPBE": 2.12}, {"member": "1.17 nm, of Mo3Si6", "r²SCAN": 2.46, "PBEsol": 2.63, "RPBE": 2.17}, {"member": "1.95 nm, of Mo5Si10", "r²SCAN": 2.46, "PBEsol": 2.63, "RPBE": 2.17}, {"member": "3.13 nm, of Mo8Si16", "r²SCAN": 2.46, "PBEsol": 2.64, "RPBE": 2.17}], "agreement": {"margin": 0.03, "all methods": {"on_each_member's_sign": {"agree": 5, "disagree": 0}, "on_each_pair's_order": {"agree": 3, "disagree": 0, "too_close_to_tell": 7}}, "PBEsol against r²SCAN": {"on_each_member's_sign": {"agree": 5, "disagree": 0}, "on_each_pair's_order": {"agree": 3, "disagree": 0, "too_close_to_tell": 7}, "mean_difference": 0.168, "mean_absolute_difference_as_percent_of_the_mean_size": 6.9, "mean_absolute_difference_in_changes_between_members_as_percent_of_their_mean_size": null}, "RPBE against r²SCAN": {"on_each_member's_sign": {"agree": 5, "disagree": 0}, "on_each_pair's_order": {"agree": 3, "disagree": 0, "too_close_to_tell": 7}, "mean_difference": -0.29, "mean_absolute_difference_as_percent_of_the_mean_size": 11.9, "mean_absolute_difference_in_changes_between_members_as_percent_of_their_mean_size": null}}}]}